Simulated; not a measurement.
{"formula": "FrAuBr3", "space_group": "I4/mmm", "property": "Bader charges", "method": {"name": "r²SCAN+rVV10, with Bader's analysis of the density", "program": "our DFT code", "known_error": "In our tests on over 100 crystals, our DFT code's and VASP's mean charges of an element differed by 0.01 e in the median, and by about 0.3 e at most, in perchlorates, where our DFT code's match a calculation with all the electrons."}, "notes": ["Sites are numbered by element in the order of the structure's list, and are given only where an element's atoms differ by 0.05 e or more.", "A Bader charge is not an oxidation state: in a salt it's usually smaller, and in an alloy it also counts how the atoms share the space.", "Our own script averages the atoms' charges, and gives any maximum of the density on a bond between two like atoms of a non-metal or metalloid to those atoms.", "The values leave out spin–orbit coupling.", "The remaining notes are on the crystal's structure and ground state.", "Nearly all the compounds of Fr from which the hull is built are copies of like elements' compounds, so a missing competing phase is likelier than usual."], "caution": "The crystal's structure or ground state is in some doubt; see the notes after the results.", "structure": {"cell": {"a": 7.726, "c": 11.339}, "sites": [["Fr", "4d", 0, 0.5, 0.25], ["Au", "2a", 0, 0, 0], ["Au", "2b", 0, 0, 0.5], ["Br", "4e", 0, 0, 0.2156], ["Br", "8h", 0.272, 0.272, 0]], "relaxed_in": "r²SCAN+rVV10", "starting_structure": "a guess, made by putting other elements into another crystal's structure, with its cell estimated from like compounds, by learned potentials and a fit to DFT's volumes"}, "values": {"mean_charges_e": {"Fr": 0.87, "Au": 0.38, "Br": -0.42}, "charges_of_unlike_sites_e": {"Au1": 0.31, "Au2": 0.46, "Br1": -0.47, "Br2": -0.39}, "mean_basin_volumes_Å3": {"Fr": 43.1, "Au": 21.5, "Br": 34.9}}, "ground_state": {"method": "r²SCAN+rVV10", "program": "our DFT code", "energy_above_hull_meV_per_atom": 0, "magnetic_order": "none"}, "notes_on_the_results": {"notes": ["The remaining notes are on the crystal's structure and ground state.", "The crystal's relaxation began in space group C2/m with 10 atoms in the primitive cell, and ended within 0.03 Å of the higher symmetry of space group I4/mmm.", "In our tests on compounds of Rh, Ir, Pd, Pt or Au with oxygen or a halogen, so narrow a gap in r²SCAN+rVV10 was typically 45 to 65% narrower than HSE06's, which may itself be too wide."]}, "run_times": {"this_property": ["Our DFT code, r²SCAN+rVV10 single point with Bader charges (10 atoms, 5×5×5 k-mesh): 18 s on 16 vCPUs (Intel Xeon)."]}}